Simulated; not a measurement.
{"formula": "Ag2B2Se3S", "space_group": "C2", "property": "elastic stiffness", "method": {"name": "r²SCAN, from the stresses under strains of about 1% with the atoms relaxed, at 0 K", "program": "dft", "known_error": "In our tests of r²SCAN on semiconductors and insulators without moments, the bulk modulus was typically 6% from the measured one (167 crystals), and the shear modulus 4%, mostly too high (57)."}, "notes": ["The constants are the independent ones, in Voigt's notation, with x along a and y in the plane of a and b.", "The first three moduli are a polycrystal's, as Hill's means of Reuss's and Voigt's bounds, and they give the sound speeds and the Debye temperature. The hydrostatic bulk modulus is a single crystal's, in the limit of zero pressure. The minimum conductivity is Cahill's estimate of what vibrations alone would carry in the same solid fully disordered, at high temperature, and isn't the crystal's.", "An elastically stable crystal can still have unstable vibrations.", "The remaining notes are on the crystal's structure and ground state.", "r²SCAN puts Cu's and Ag's filled d levels too high, so such a compound's gap is typically 0.6 to 1.1 eV too narrow, and can close."], "caution": "The crystal's structure or ground state is in some doubt; see the notes after the results.", "structure": {"cell": {"a": 10.327, "b": 5.816, "c": 5.63, "beta": 120.14}, "sites": [["Ag", "4c", 0.1112, 0, 0.8799], ["B", "4c", 0.1215, 0.4686, 0.3835], ["Se", "2a", 0, 0.6316, 0], ["Se", "4c", 0.2601, 0.2323, 0.3364], ["S", "2b", 0, 0.3084, 0.5]], "relaxed_in": "r²SCAN", "starting_structure": "a guess, made by putting other elements into a known structure and scaling its cell"}, "values": {"bulk_modulus_GPa": 80.9, "shear_modulus_GPa": 22.1, "young_modulus_GPa": 60.8, "poisson_ratio": 0.37, "elastically_stable": true, "elastic_constants_GPa": {"C11": 93.7, "C12": 60.3, "C13": 63.1, "C22": 132, "C23": 73.7, "C33": 131, "C44": 19.1, "C55": 23.7, "C66": 26.5, "C15": -10.8, "C25": 4.9, "C35": -0.9, "C46": -11.5}, "density_g_per_cm3": 5.75, "hydrostatic_bulk_modulus_GPa": 78.4, "bulk_modulus_bounds_GPa": [78.4, 83.4], "shear_modulus_bounds_GPa": [19.8, 24.5], "universal_anisotropy_index": 1.3, "bulk_over_shear_modulus": 3.66, "young_moduli_along_x_y_z_GPa": [50.5, 76.3, 77.0], "linear_compressibilities_along_x_y_z_per_TPa": [7.7, 2.56, 2.5], "longitudinal_sound_speed_km_per_s": 4.38, "transverse_sound_speed_km_per_s": 1.96, "mean_sound_speed_km_per_s": 2.21, "debye_temperature_K": 250, "minimum_lattice_thermal_conductivity_W_per_m_K": 0.67}, "ground_state": {"method": "r²SCAN", "program": "dft", "energy_above_hull_meV_per_atom": 64, "magnetic_order": "none"}, "notes_on_the_results": {"notes": ["The remaining notes are on the crystal's structure and ground state.", "The crystal's relaxation moved far from the starting structure."]}, "run_times": {"this_property": ["r²SCAN relaxation in a fixed cell for the elastic constants, 9 runs (8 atoms, 5×5×5 k-mesh): from 8 s (3 steps) to 30 s (6 steps) on 16 vCPUs, summing to 2.8 min."]}}